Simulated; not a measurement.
{"series": "Wet etching by HF₂⁻, with 3 further water molecules: M(OH)–H with two M′H₃ groups", "what_changes": "the elements M and M′", "about": "These values are gathered from the members' own records, and the series may have further members that aren't given here. A pair of members is compared in the methods that have both. The methods disagree on it if two put it in opposite orders, each by more than any stated margin, and it's otherwise too close to tell if one is within that margin. Signs are counted likewise. A percentage is null where the mean size is within the margin. Agreement between methods doesn't show that they're right.", "quantities": [{"quantity": "the free-energy barrier at 25 °C, in kJ/mol, as the largest rise from the separate reactants, their complex or an intermediate", "methods_and_checks": ["Each cluster is a free molecule, whose name gives the bond that breaks after a dash, or as atoms 1 and 2 of its SMILES, and one step's rate isn't a film's etch rate. The functionals' values are def2-TZVPD single points by PySCF 2.15.1, in SMD water unless another continuum is named, on B3LYP-D4's structures, which a learned potential proposed, and with B3LYP-D4's vibrations. Any CCSD(T) is Psi4 1.11's DLPNO, with MP2's correction to the basis limit and ωB97M-V's solvation. The separate reactants are the cluster alone, and the etchant with its waters, each at 1 mol/L but for water, which is pure. Every method's barrier is along the path whose top is the lowest found by ωB97M-V, though it may start from a minimum beside that path, and every method's highest free energy is on that same path, which needn't be the lowest by the other methods. These calculations missed their check against measurements. ωB97M-V's barriers are 13 kJ/mol (17%) off on average for molecules in water, and order 49 of 53 clearly different pairs rightly, but its differences are about as far off as the measured ones are large. Against films' etch rates it's 27 kJ/mol (30%) off for Si, Ge and their compounds, and 44 (54%) too low for metals' oxides. It orders only 24 of 35 clear pairs of films rightly, and wrongly makes nitride faster than silica in dilute HF, and Ge slower than Si in H₂O₂."], "members": [{"member": "Si(SiH₃)₂(OH)–H", "note": "Associative.", "ωB97M-V": 60.5, "PBE0-D3(BJ)": 64.4, "r²SCAN-D4": 53.8, "LC-ωPBE-D3(BJ)": 69.5, "CCSD(T)": 71.0, "ωB97M-V in C-PCM": 58.6}, {"member": "Si(GeH₃)₂(OH)–H", "note": "Associative.", "ωB97M-V": 82.4, "PBE0-D3(BJ)": 70.9, "r²SCAN-D4": 53.6, "LC-ωPBE-D3(BJ)": 88.6, "ωB97M-V in C-PCM": 78.1}, {"member": "Ge(SiH₃)₂(OH)–H", "note": "Direct.", "ωB97M-V": 119.1, "PBE0-D3(BJ)": 114.6, "r²SCAN-D4": 100.5, "LC-ωPBE-D3(BJ)": 129.1, "ωB97M-V in C-PCM": 114.9}, {"member": "Ge(GeH₃)₂(OH)–H", "note": "Associative.", "ωB97M-V": 126.0, "PBE0-D3(BJ)": 121.8, "r²SCAN-D4": 105.6, "LC-ωPBE-D3(BJ)": 135.4, "ωB97M-V in C-PCM": 124.3}], "agreement": {"margin": 4.0, "all methods": {"on_each_member's_sign": {"agree": 4, "disagree": 0}, "on_each_pair's_order": {"agree": 5, "disagree": 0, "too_close_to_tell": 1}}, "PBE0-D3(BJ) against ωB97M-V": {"on_each_member's_sign": {"agree": 4, "disagree": 0}, "on_each_pair's_order": {"agree": 6, "disagree": 0}, "mean_difference": -4.07, "mean_absolute_difference_as_percent_of_the_mean_size": 6.2, "mean_absolute_difference_in_changes_between_members_as_percent_of_their_mean_size": 19.9}, "r²SCAN-D4 against ωB97M-V": {"on_each_member's_sign": {"agree": 4, "disagree": 0}, "on_each_pair's_order": {"agree": 5, "disagree": 0, "too_close_to_tell": 1}, "mean_difference": -18.6, "mean_absolute_difference_as_percent_of_the_mean_size": 19.2, "mean_absolute_difference_in_changes_between_members_as_percent_of_their_mean_size": 29.2}, "LC-ωPBE-D3(BJ) against ωB97M-V": {"on_each_member's_sign": {"agree": 4, "disagree": 0}, "on_each_pair's_order": {"agree": 6, "disagree": 0}, "mean_difference": 8.65, "mean_absolute_difference_as_percent_of_the_mean_size": 8.9, "mean_absolute_difference_in_changes_between_members_as_percent_of_their_mean_size": 5.1}, "ωB97M-V in C-PCM against ωB97M-V": {"on_each_member's_sign": {"agree": 4, "disagree": 0}, "on_each_pair's_order": {"agree": 6, "disagree": 0}, "mean_difference": -3.03, "mean_absolute_difference_as_percent_of_the_mean_size": 3.1, "mean_absolute_difference_in_changes_between_members_as_percent_of_their_mean_size": 4.3}}}, {"quantity": "the path's highest free energy above the separate reactants at 25 °C, in kJ/mol", "methods_and_checks": ["Each cluster is a free molecule, whose name gives the bond that breaks after a dash, or as atoms 1 and 2 of its SMILES, and one step's rate isn't a film's etch rate. The functionals' values are def2-TZVPD single points by PySCF 2.15.1, in SMD water unless another continuum is named, on B3LYP-D4's structures, which a learned potential proposed, and with B3LYP-D4's vibrations. Any CCSD(T) is Psi4 1.11's DLPNO, with MP2's correction to the basis limit and ωB97M-V's solvation. The separate reactants are the cluster alone, and the etchant with its waters, each at 1 mol/L but for water, which is pure. Every method's barrier is along the path whose top is the lowest found by ωB97M-V, though it may start from a minimum beside that path, and every method's highest free energy is on that same path, which needn't be the lowest by the other methods. These calculations missed their check against measurements. ωB97M-V's barriers are 13 kJ/mol (17%) off on average for molecules in water, and order 49 of 53 clearly different pairs rightly, but its differences are about as far off as the measured ones are large. Against films' etch rates it's 27 kJ/mol (30%) off for Si, Ge and their compounds, and 44 (54%) too low for metals' oxides. It orders only 24 of 35 clear pairs of films rightly, and wrongly makes nitride faster than silica in dilute HF, and Ge slower than Si in H₂O₂."], "members": [{"member": "Si(SiH₃)₂(OH)–H", "ωB97M-V": 60.5, "PBE0-D3(BJ)": 64.4, "r²SCAN-D4": 53.8, "LC-ωPBE-D3(BJ)": 69.5, "CCSD(T)": 71.0, "ωB97M-V in C-PCM": 58.6}, {"member": "Si(GeH₃)₂(OH)–H", "ωB97M-V": 82.4, "PBE0-D3(BJ)": 70.9, "r²SCAN-D4": 53.6, "LC-ωPBE-D3(BJ)": 88.6, "ωB97M-V in C-PCM": 78.1}, {"member": "Ge(SiH₃)₂(OH)–H", "ωB97M-V": 119.1, "PBE0-D3(BJ)": 114.6, "r²SCAN-D4": 100.5, "LC-ωPBE-D3(BJ)": 129.1, "ωB97M-V in C-PCM": 114.9}, {"member": "Ge(GeH₃)₂(OH)–H", "ωB97M-V": 126.0, "PBE0-D3(BJ)": 121.8, "r²SCAN-D4": 105.6, "LC-ωPBE-D3(BJ)": 135.4, "ωB97M-V in C-PCM": 124.3}], "agreement": {"margin": 4.0, "all methods": {"on_each_member's_sign": {"agree": 4, "disagree": 0}, "on_each_pair's_order": {"agree": 5, "disagree": 0, "too_close_to_tell": 1}}, "PBE0-D3(BJ) against ωB97M-V": {"on_each_member's_sign": {"agree": 4, "disagree": 0}, "on_each_pair's_order": {"agree": 6, "disagree": 0}, "mean_difference": -4.07, "mean_absolute_difference_as_percent_of_the_mean_size": 6.2, "mean_absolute_difference_in_changes_between_members_as_percent_of_their_mean_size": 19.9}, "r²SCAN-D4 against ωB97M-V": {"on_each_member's_sign": {"agree": 4, "disagree": 0}, "on_each_pair's_order": {"agree": 5, "disagree": 0, "too_close_to_tell": 1}, "mean_difference": -18.6, "mean_absolute_difference_as_percent_of_the_mean_size": 19.2, "mean_absolute_difference_in_changes_between_members_as_percent_of_their_mean_size": 29.2}, "LC-ωPBE-D3(BJ) against ωB97M-V": {"on_each_member's_sign": {"agree": 4, "disagree": 0}, "on_each_pair's_order": {"agree": 6, "disagree": 0}, "mean_difference": 8.65, "mean_absolute_difference_as_percent_of_the_mean_size": 8.9, "mean_absolute_difference_in_changes_between_members_as_percent_of_their_mean_size": 5.1}, "ωB97M-V in C-PCM against ωB97M-V": {"on_each_member's_sign": {"agree": 4, "disagree": 0}, "on_each_pair's_order": {"agree": 6, "disagree": 0}, "mean_difference": -3.03, "mean_absolute_difference_as_percent_of_the_mean_size": 3.1, "mean_absolute_difference_in_changes_between_members_as_percent_of_their_mean_size": 4.3}}}]}